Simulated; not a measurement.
{"series": "Adsorption of RuCp2 on α-Al₂O₃(0001), beyond DFT", "what_changes": "how the surface is ended", "about": "These values are gathered from the members' own records, and the series may have further members that aren't given here. A pair of members is compared in the methods that have both. The methods disagree on it if two put it in opposite orders, each by more than any stated margin, and it's otherwise too close to tell if one is within that margin. Signs are counted likewise. A percentage is null where the mean size is within the margin. Agreement between methods doesn't show that they're right.", "quantities": [{"quantity": "adsorption energy, in eV", "methods_and_checks": ["Plane-wave PAW DFT, with one adsorbate in a periodic slab's cell. A learned potential proposed the poses, r²SCAN+rVV10 relaxed the best, and the other functionals took its lowest structure, which they relaxed again on metals and left as it was elsewhere, so another form may be lower in them. Each value is for the lowest structure found in which the adsorbate stays whole, counted from the clean slab and the free adsorbate, and is negative for binding. A member that reacted in every start, or in effect in its lowest structure, is missing. Reactions weren't searched for and no barrier was calculated, so a member with no remark on a lower product may be only metastable too. Members can also differ in their cell, as each one's coverage shows, and unlike surfaces in their slab's thickness and in how fully they're ended. The methods beyond DFT are single points on r²SCAN+rVV10's structures. The RPA takes the whole slab and PBEsol's orbitals, and rSE adds renormalised single excitations. A CCSD(T)-corrected value is RPA+rSE's on the slab, or failing that r²SCAN+rVV10's, plus CCSD(T)'s difference from it on a capped cluster."], "members": [{"member": "bare α-Al₂O₃(0001)", "note": "0.7 per nm²; Ru bonded to the surface's Al at 2.88 Å; in r²SCAN+rVV10 its class is unchecked against measurements; in RPA+rSE its class is unchecked against measurements", "RPA+rSE": -1.27, "RPA": -1.06, "r²SCAN+rVV10": -1.36, "rev-vdW-DF2": -1.19, "RPBE-D3": -1.41, "HSE06-D3": -1.55, "ωB97M-V": -1.44}, {"member": "fluorinated α-Al₂O₃(0001), with 15.3 bridging F per nm²", "note": "0.7 per nm²; no bond to the surface; in r²SCAN+rVV10 its class is unchecked against measurements; in RPA+rSE its class is unchecked against measurements", "RPA+rSE": -0.36, "RPA": -0.29, "r²SCAN+rVV10": -0.42, "rev-vdW-DF2": -0.35, "RPBE-D3": -0.44, "HSE06-D3": -0.54, "ωB97M-V": -0.48}, {"member": "hydroxylated α-Al₂O₃(0001), with 15.3 bridging OH per nm²", "note": "0.7 per nm²; no bond to the surface; in r²SCAN+rVV10 its class is unchecked against measurements; in RPA+rSE its class is unchecked against measurements", "RPA+rSE": -0.75, "RPA": -0.59, "r²SCAN+rVV10": -0.83, "rev-vdW-DF2": -0.7, "RPBE-D3": -0.87, "HSE06-D3": -0.92, "ωB97M-V": -0.9}], "agreement": {"margin": 0.05, "all methods": {"on_each_member's_sign": {"agree": 3, "disagree": 0}, "on_each_pair's_order": {"agree": 3, "disagree": 0}}, "RPA against RPA+rSE": {"on_each_member's_sign": {"agree": 3, "disagree": 0}, "on_each_pair's_order": {"agree": 3, "disagree": 0}, "mean_difference": 0.147, "mean_absolute_difference_as_percent_of_the_mean_size": 18.5, "mean_absolute_difference_in_changes_between_members_as_percent_of_their_mean_size": 15.4}, "r²SCAN+rVV10 against RPA+rSE": {"on_each_member's_sign": {"agree": 3, "disagree": 0}, "on_each_pair's_order": {"agree": 3, "disagree": 0}, "mean_difference": -0.0767, "mean_absolute_difference_as_percent_of_the_mean_size": 9.7, "mean_absolute_difference_in_changes_between_members_as_percent_of_their_mean_size": 3.3}, "rev-vdW-DF2 against RPA+rSE": {"on_each_member's_sign": {"agree": 3, "disagree": 0}, "on_each_pair's_order": {"agree": 3, "disagree": 0}, "mean_difference": 0.0467, "mean_absolute_difference_as_percent_of_the_mean_size": 5.9, "mean_absolute_difference_in_changes_between_members_as_percent_of_their_mean_size": 7.7}, "RPBE-D3 against RPA+rSE": {"on_each_member's_sign": {"agree": 3, "disagree": 0}, "on_each_pair's_order": {"agree": 3, "disagree": 0}, "mean_difference": -0.113, "mean_absolute_difference_as_percent_of_the_mean_size": 14.3, "mean_absolute_difference_in_changes_between_members_as_percent_of_their_mean_size": 6.6}, "HSE06-D3 against RPA+rSE": {"on_each_member's_sign": {"agree": 3, "disagree": 0}, "on_each_pair's_order": {"agree": 3, "disagree": 0}, "mean_difference": -0.21, "mean_absolute_difference_as_percent_of_the_mean_size": 26.5, "mean_absolute_difference_in_changes_between_members_as_percent_of_their_mean_size": 12.1}, "ωB97M-V against RPA+rSE": {"on_each_member's_sign": {"agree": 3, "disagree": 0}, "on_each_pair's_order": {"agree": 3, "disagree": 0}, "mean_difference": -0.147, "mean_absolute_difference_as_percent_of_the_mean_size": 18.5, "mean_absolute_difference_in_changes_between_members_as_percent_of_their_mean_size": 5.5}}}]}